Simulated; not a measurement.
{"formula": "Na8HfP4", "space_group": "Fd-3m", "property": "orbital make-up of the electronic states", "method": {"name": "r²SCAN, with Löwdin's projections of the states", "program": "our DFT code", "known_error": "In our tests on 61 crystals, our DFT code and VASP agreed within 0.05 eV on a centre and 1 point on a share nine times in ten, but another choice of orbitals often changes a share by 10 to 60% of itself, and typically moves a centre by 0.1 eV, or by 0.3 for an early metal's d and 0.7 for a metal's p."}, "notes": ["Our DFT code projects the states on free atoms' orbitals, made orthogonal by Löwdin's method, and our own script averages over energy, so counts and shares are approximate.", "A shell's centre is the mean energy of the middle 80% of its filled states, over all its element's atoms, and its marks are the means around their 10% and 90% points. Its count includes its share of the bonds, so a formally empty shell has one too.", "Energies are from the valence-band top, and states are counted down to −17 eV. A shell may have gaps between its marks, so its centre is a mean and needn't be a level. Weight in a distant band can pull a mark far out, and the centre too.", "The shares of the highest filled and the lowest empty state are means over any states that are degenerate with them. Those within 0.3 eV can differ, since a flatter band nearby can outweigh that state.", "These states are calculated without spin–orbit coupling, which would split Hf 5d.", "The remaining notes are on the crystal's structure and ground state.", "The gap in r²SCAN is typically 20 to 30% too narrow, by our tests."], "caution": "Some of these results are doubtful; see the notes after them.", "values": {"filled_shells": {"Hf 5d": {"electrons_per_atom": 3.1, "centre_eV": null, "lower_mark_eV": null, "upper_mark_eV": -0.9}, "P 3p": {"electrons_per_atom": 4.5, "centre_eV": -1.14, "lower_mark_eV": -2.3, "upper_mark_eV": -0.3}}, "shares_within_0.3_eV_of_the_valence_band_top_percent": {"P 3p": 92, "Hf 5d": 2, "the rest": 6}, "shares_within_0.3_eV_of_the_conduction_band_bottom_percent": {"Hf 5d": 18, "P 3p": 3, "the rest": 79}, "shares_of_the_highest_filled_state_percent": {"P 3p": 97, "the rest": 3}, "shares_of_the_lowest_empty_state_percent": {"P 3p": 2, "the rest": 98}}, "structure": {"origin_choice": 2, "cell": {"a": 13.573}, "sites": [["Na", "16c", 0, 0, 0], ["Na", "48f", 0.4047, 0.125, 0.125], ["Hf", "8a", 0.125, 0.125, 0.125], ["P", "32e", 0.2316, 0.2316, 0.2316]], "relaxed_in": "r²SCAN", "starting_structure": "a guess, made by putting other elements into another crystal's structure, and relaxing or resizing it with learned potentials"}, "ground_state": {"method": "r²SCAN", "program": "our DFT code", "energy_above_hull_meV_per_atom": 0, "magnetic_order": "none"}, "notes_on_the_results": {"notes": ["Part of Hf 5d lies far down, among the s bands, which pull its lower mark down to −6.7 eV, and can pull its centre too, which comes out at −1.83 eV, so neither is given as a value.", "The rest of the states lies in shells that aren't named, such as most elements' outer s, or in no orbital, as between the atoms. At the conduction-band bottom it is so large that the named shells are a poor description. Most metals' empty p shells aren't projected on, so their neighbours' counts and shares take in part of that weight."]}, "run_times": {"this_property": ["Our DFT code, r²SCAN single point with density of states (26 atoms, 4×4×4 k-mesh, 7×7×7 k-mesh for the density of states): 41 s on 16 vCPUs (Intel Xeon)."]}}